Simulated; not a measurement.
{"formula": "Ir2In9", "space_group": "P2_1/c", "property": "plasma frequency and Fermi velocity", "method": {"name": "r²SCAN", "program": "The DFT code and BoltzTraP2 26.3.1", "known_error": "In our tests on 28 metals, its plasma frequencies missed the measured ones by 13% in the median and were mostly too high, most of all in the magnets Fe and FeSn, at 1.7 and 2.6 times the measured."}, "notes": ["BoltzTraP2 interpolated the bands from 2464 irreducible k-points. The sums over the Fermi surface are at 300 K, without spin–orbit coupling. The plasma frequency is Drude's, unscreened. All electrons are taken to have one mean free path λ, which isn't calculated. Correlations that make electrons heavier are left out."], "values": {"plasma_frequency_eV": 2.99, "rms_fermi_velocity_1e5_m_per_s": 5.29, "resistivity_times_mean_free_path_1e-16_ohm_m2": 31.9, "lowest_plasma_frequency_eV": 2.33, "highest_plasma_frequency_eV": 3.48, "resistivity_times_mean_free_path_along_best_axis_1e-16_ohm_m2": 25.5, "resistivity_times_mean_free_path_along_worst_axis_1e-16_ohm_m2": 48.2}, "structure": {"cell": {"a": 7.029, "b": 7.041, "c": 9.765, "beta": 93.33}, "sites": [["Ir", "4e", 0.2614, 0.1233, 0.8335], ["In", "2a", 0, 0, 0], ["In", "4e", 0.0932, 0.7121, 0.2294], ["In", "4e", 0.2079, 0.1121, 0.546], ["In", "4e", 0.3942, 0.6951, 0.497], ["In", "4e", 0.4051, 0.0237, 0.2701]], "relaxed_in": "r²SCAN", "starting_structure": "a guess, made by putting other elements into another crystal's structure, and relaxing or resizing it with learned potentials"}, "ground_state": {"method": "r²SCAN", "program": "dft", "energy_above_hull_meV_per_atom": 0, "magnetic_order": "none"}, "notes_on_the_results": {"notes": ["The plasma frequency is 3.48 eV at 13° from the normal to the bc plane, 3.04 at 13° from c and 2.33 along b, with a root mean square of 2.99. On their own k-mesh, these sums have 0.27 states per eV and atom at the Fermi level.", "The resistivity times λ is 25.5 × 10⁻¹⁶ Ω m² at 9° from the normal to the bc plane, 29.3 at 9° from c and 48.2 along b, with a harmonic mean of 31.9."]}, "run_times": {"this_property": ["r²SCAN single point with band energies, 11 runs (22 atoms, 96 k-points): from 13 s (bands at 53 k-points) to 3.4 min (bands at 822 k-points) on 16 vCPUs, summing to 22 min.", "BoltzTraP2, band interpolation and Boltzmann transport, 5 runs (22 atoms, 9 bands): from 2 s (53 irreducible k-points) to 30 s (2,464 irreducible k-points) on 4 vCPUs (AMD EPYC), summing to 44 s.", "Together these used 5.9 vCPU-hours."]}}